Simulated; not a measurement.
{"material": "P-3m1 BaMg₂Sb₂(0001) on P4/nmm BaZrN₂(001)", "family": "junctions of semiconductors and insulators", "design": {"substrate": "BaZrN2", "film": "BaMg2Sb2", "fit": 1}, "method": "One abrupt interface between two stoichiometric slabs in vacuum, at 0 K, with the film strained to the substrate. Indices are on the axes of each space group's standard setting. Each crystal was relaxed beforehand in r²SCAN+rVV10 in VASP. The learned potential PET-MAD ranked its faces and endings, and with D3 chose the arrangement, and but for magnetic metals and some other magnets set the film's thinning and inner displacements and each slab's far face, which DFT holds as they are. r²SCAN+rVV10 in our DFT code (PAW, 480 eV, dipole correction) relaxed up to 6 Å on each side of the interface, and the same atoms of each slab alone, for up to three pairs of endings. The values are those of the pair with the highest work of separation less the cost of its two cuts, which is the potential's less what the bare slabs gain in DFT. Band edges are those of the unstrained bulk crystals in HSE06, plus any spin–orbit shift from r²SCAN in VASP, lined up by the atoms' potentials in each slab's middle, and followed to the interface along any field there.", "check_against_measurements": {"summary": "The valence offsets were compared with published measurements on 103 pairs, whatever face was measured, and the conduction offsets on 40, many of them derived from measured gaps. They were 0.91 and 0.93 eV off (root mean square). Half of the valence offsets were within 0.38 eV, but 19 missed by over 1 eV, and the worst by 3.9 eV. Sorted afterwards, those with a face that is said to be made neutral by a partly filled plane, or with a warning of a field, did no better than predicting no change, and those with a gap of over 6 eV were about 1.2 eV off. The work and the dipole are unchecked. About a fifth of the library was added after this comparison: most of its magnets, ordered alloys and semimetals, every crystal of over 24 atoms, and those with Pr, Nd or a noble gas.", "properties": {"valence offset": {"bar": "missed, with a mean error in a change of 0.92 eV, against a bar of 0.35 and 1.76 for predicting no change", "least_change_taken_as_resolved": "0.95 eV"}, "conduction offset": {"bar": "missed, with a mean error in a change of 0.70 eV, against a bar of 0.35 and 1.42 for predicting no change", "least_change_taken_as_resolved": "0.95 eV"}}}, "warnings": ["Nothing tests how far the two crystals would react in time, or whether this interface could be grown. Other faces, endings or oxygen contents can give very different values."], "caution": "Some of these results are doubtful; see the notes after them.", "substrate": {"formula": "BaZrN2", "space_group": "P4/nmm", "lattice_lengths_A": [4.163, 4.163, 8.362], "face": "(001)", "cells_in_the_ending": 1, "outer_planes_before_relaxing": "BaN, Zr at 2.2 Å, N₂ at 2.9 Å", "on_the_relaxed_bare_face": "each element's outermost atom lies at a depth of 0.0 Å for Ba, 0.3 Å for N and 2.2 Å for Zr", "hse06_gap_eV": 1.98, "r2scan_rvv10_gap_without_spin_orbit_coupling_eV": 1.43, "spin_orbit_coupling_included": true, "bare_ionisation_energy_eV": 2.73, "bare_electron_affinity_eV": 0.74}, "film": {"formula": "BaMg2Sb2", "space_group": "P-3m1", "lattice_lengths_A": [4.776, 4.776, 8.149], "face": "(0001)", "cells_in_the_ending": 1, "outer_planes_before_relaxing": "Mg, Sb at 0.9 Å", "on_the_relaxed_bare_face": "each element's outermost atom lies at a depth of 0.0 Å for Mg, 0.5 Å for Sb and 2.7 Å for Ba", "note": "The lattice lengths are the unstrained crystal's, and the bare levels the strained film's.", "hse06_gap_eV": 1.17, "r2scan_rvv10_gap_without_spin_orbit_coupling_eV": 1.16, "spin_orbit_coupling_included": true, "bare_ionisation_energy_eV": 4.41, "bare_electron_affinity_eV": 3.24}, "fit": "5 cells of BaMg₂Sb₂(0001) on 6 of BaZrN₂(001), with [1-100] along [100], in 104.0 Å² and 219 atoms; the film is strained by +4.6% and +0.6% in the plane and −1.5% along its normal", "values": {"valence_offset_eV": 1.03, "conduction_offset_eV": 0.21, "work_of_separation_J_per_m2": 1.16, "shortest_distance_across_A": 2.03, "interface_dipole_eV": 2.71, "alignment": "staggered (type II), with the lower conduction edge in BaZrN₂ and the higher valence edge in BaMg₂Sb₂"}, "standard_errors": {}, "definitions": {"valence_offset_eV": "The film's valence edge less the substrate's.", "conduction_offset_eV": "The film's conduction edge less the substrate's.", "work_of_separation_J_per_m2": "The energy to part the interface into two relaxed slabs, with the film still strained.", "shortest_distance_across_A": "The shortest distance between an atom of the substrate and one of the film.", "interface_dipole_eV": "How far joining raises the film's levels against the substrate's, from where a common vacuum level puts them."}, "search": ["the learned potential PET-MAD, with D3's dispersion, relaxed 32 placings, and has a work of separation of 1.10 J/m² for this one", "BaZrN₂ ends, before relaxing and in one cell of its face, in BaN, Zr at 2.2 Å, N₂ at 2.9 Å", "BaMg₂Sb₂ ends, before relaxing and in one cell of its face, in Mg, Sb at 0.9 Å"], "other_endings": [], "bonding": "shortest distance across 2.03 Å (Mg–N, the film's atom first); contacts within 1.17 times their covalent radii and 0.7 Å of both atoms' shortest: Mg–N 3.8 per nm² at 2.03–2.15 Å, Sb–Ba 6.7 per nm² at 3.39–3.92 Å, Mg–Ba 1.9 per nm² at 3.45–3.92 Å", "structure": {"cell_A": [[-8.325, 0.0, 0.0], [-4.163, -12.488, 0.0], [0.0, 0.0, 60.48]], "symbols": "Ba N Zr N N Zr N Ba Ba N Zr N N Zr N Ba Ba N Zr N N Zr N Ba Ba N Zr N N Zr N Ba Ba N Zr N N Zr N Ba Ba N Zr N N Zr N Ba Ba N Zr N N Zr N Ba Ba N Zr N N Zr N Ba Ba N Zr N N Zr N Ba Ba N Zr N N Zr N Ba Ba N Zr N N Zr N Ba Ba N Zr N N Zr N Ba Ba N Zr N N Zr N Ba Ba N Zr N N Zr N Ba Ba N Zr N N Zr N Ba Ba N Zr N N Zr N Ba Ba N Zr N N Zr N Ba Ba N Zr N N Zr N Ba Mg Sb Ba Sb Mg Mg Sb Ba Sb Mg Mg Sb Ba Sb Mg Mg Sb Ba Sb Mg Mg Sb Ba Sb Mg Mg Sb Ba Sb Mg Mg Sb Ba Sb Mg Mg Sb Ba Sb Mg Mg Sb Ba Sb Mg Mg Sb Ba Sb Mg Mg Sb Ba Sb Mg Mg Sb Ba Sb Mg Mg Sb Ba Sb Mg Mg Sb Ba Sb Mg Mg Sb Ba Sb Mg", "substrate_atoms": 144, "positions_from_the_learned_potential_A": [[-8.32, -6.25, 6.83], [-6.25, -8.33, 7.18], [-6.24, -8.33, 9.16], [-8.32, -8.33, 9.89], [-6.24, -6.25, 9.89], [-8.33, -6.24, 10.61], [-8.33, -6.24, 12.6], [-6.24, -8.33, 12.79], [-8.33, -6.24, 15.33], [-6.24, -8.33, 15.51], [-6.24, -8.33, 17.5], [-8.33, -8.33, 18.24], [-6.24, -6.24, 18.24], [-8.33, -6.24, 18.97], [-8.33, -6.24, 20.96], [-6.24, -8.33, 21.15], [-8.33, -6.24, 23.69], [-6.24, -8.33, 23.87], [-6.21, -8.32, 25.85], [-8.32, -8.33, 26.42], [-6.19, -6.23, 26.56], [-8.31, -6.27, 27.2], [-8.3, -6.31, 29.11], [-6.3, -8.33, 29.8], [-8.32, -2.08, 6.83], [-6.25, -4.17, 7.18], [-6.24, -4.16, 9.16], [-8.32, -4.17, 9.89], [-6.24, -2.08, 9.89], [-8.33, -2.08, 10.61], [-8.33, -2.08, 12.6], [-6.24, -4.16, 12.79], [-8.33, -2.08, 15.33], [-6.24, -4.16, 15.51], [-6.24, -4.16, 17.5], [-8.33, -4.16, 18.24], [-6.24, -2.08, 18.24], [-8.33, -2.08, 18.97], [-8.33, -2.08, 20.96], [-6.24, -4.16, 21.15], [-8.33, -2.08, 23.69], [-6.24, -4.16, 23.87], [-6.23, -4.14, 25.87], [-8.32, -4.14, 26.55], [-6.25, -2.07, 26.64], [-8.34, -2.09, 27.38], [-8.38, -2.24, 29.37], [-6.41, -4.41, 29.62], [-4.16, -6.25, 6.83], [-10.41, -8.33, 7.18], [-10.41, -8.33, 9.16], [-4.16, -8.33, 9.89], [-10.41, -6.25, 9.89], [-4.16, -6.24, 10.61], [-4.16, -6.24, 12.6], [-10.41, -8.33, 12.79], [-4.16, -6.24, 15.33], [-10.41, -8.33, 15.51], [-10.41, -8.33, 17.5], [-4.16, -8.33, 18.24], [-10.41, -6.24, 18.24], [-4.16, -6.24, 18.97], [-4.16, -6.24, 20.96], [-10.41, -8.33, 21.15], [-4.16, -6.24, 23.69], [-10.41, -8.33, 23.87], [-10.44, -8.33, 25.85], [-4.16, -8.33, 26.7], [-2.13, -6.24, 26.58], [-4.17, -6.25, 27.4], [-4.12, -6.2, 29.43], [-10.21, -8.32, 29.49], [-4.16, -2.08, 6.83], [-2.09, -4.17, 7.18], [-2.08, -4.16, 9.16], [-4.16, -4.17, 9.89], [-2.08, -2.08, 9.89], [-4.16, -2.08, 10.61], [-4.16, -2.08, 12.6], [-2.08, -4.16, 12.79], [-4.16, -2.08, 15.33], [-2.08, -4.16, 15.51], [-2.08, -4.16, 17.5], [-4.16, -4.16, 18.24], [-2.08, -2.08, 18.24], [-4.16, -2.08, 18.97], [-4.16, -2.08, 20.96], [-2.08, -4.16, 21.15], [-4.16, -2.08, 23.69], [-2.08, -4.16, 23.87], [-2.1, -4.16, 25.86], [-4.16, -4.15, 26.69], [-2.08, -2.09, 26.64], [-4.18, -2.06, 27.38], [-4.23, -1.92, 29.37], [-2.06, -4.23, 29.38], [-8.32, -10.41, 6.83], [-2.09, -0.01, 7.18], [-2.08, -0.0, 9.16], [-4.16, -0.0, 9.89], [-6.24, -10.41, 9.89], [-8.33, -10.41, 10.61], [-8.33, -10.41, 12.6], [-2.08, 0.0, 12.79], [-8.33, -10.41, 15.33], [-2.08, 0.0, 15.51], [-2.08, 0.0, 17.5], [-4.16, 0.0, 18.24], [-6.24, -10.41, 18.24], [-8.33, -10.41, 18.97], [-8.33, -10.41, 20.96], [-2.08, 0.0, 21.15], [-8.33, -10.41, 23.69], [-2.08, 0.0, 23.87], [-2.06, -0.01, 25.87], [-4.16, -0.02, 26.54], [-6.19, -10.42, 26.55], [-8.3, -10.38, 27.2], [-8.28, -10.34, 29.12], [-6.4, -12.26, 29.71], [-4.16, -10.41, 6.83], [-6.25, -0.01, 7.18], [-6.24, -0.0, 9.16], [-8.32, -0.0, 9.89], [-10.41, -10.41, 9.89], [-4.16, -10.41, 10.61], [-4.16, -10.41, 12.6], [-6.24, 0.0, 12.79], [-4.16, -10.41, 15.33], [-6.24, 0.0, 15.51], [-6.24, 0.0, 17.5], [0.0, 0.0, 18.24], [-10.41, -10.41, 18.24], [-4.16, -10.41, 18.97], [-4.16, -10.41, 20.96], [-6.24, 0.0, 21.15], [-4.16, -10.41, 23.69], [-6.24, 0.0, 23.87], [-6.26, -0.0, 25.86], [-8.32, -0.01, 26.69], [-10.45, -10.41, 26.6], [-4.17, -10.39, 27.41], [-4.13, -10.43, 29.44], [-10.39, -12.4, 29.36], [-6.68, -5.77, 53.65], [-8.04, -3.28, 53.18], [-5.27, -3.27, 50.91], [-6.64, -5.77, 48.78], [-8.01, -3.27, 47.93], [-6.66, -5.77, 45.9], [-8.03, -3.27, 45.05], [-5.25, -3.27, 42.9], [-6.64, -5.77, 40.76], [-8.01, -3.27, 39.9], [-6.66, -5.77, 37.88], [-8.03, -3.27, 37.02], [-5.3, -3.31, 34.85], [-6.56, -5.85, 32.76], [-8.48, -2.24, 31.41], [-10.84, -8.27, 53.65], [-3.88, -5.77, 53.18], [-9.43, -5.77, 50.91], [-10.8, -8.27, 48.78], [-3.85, -5.77, 47.93], [-10.82, -8.27, 45.9], [-3.87, -5.77, 45.05], [-9.42, -5.77, 42.9], [-10.8, -8.27, 40.76], [-3.85, -5.77, 39.9], [-10.82, -8.27, 37.88], [-3.87, -5.77, 37.02], [-9.41, -5.69, 34.9], [-10.8, -8.28, 32.8], [-3.97, -6.12, 31.59], [-6.68, -0.78, 53.65], [-3.88, -10.77, 53.18], [-9.43, -10.76, 50.91], [-6.64, -0.77, 48.78], [-3.85, -10.77, 47.93], [-6.66, -0.78, 45.9], [-3.87, -10.76, 45.05], [-9.42, -10.77, 42.9], [-6.64, -0.77, 40.76], [-3.85, -10.77, 39.9], [-6.66, -0.78, 37.88], [-3.87, -10.76, 37.02], [-9.4, -10.85, 34.89], [-6.63, -0.64, 32.65], [-3.96, -10.48, 31.6], [-6.68, -10.77, 53.65], [-8.04, -8.27, 53.18], [-5.27, -8.27, 50.91], [-6.64, -10.76, 48.78], [-8.01, -8.27, 47.93], [-6.66, -10.77, 45.9], [-8.03, -8.27, 45.05], [-5.25, -8.27, 42.9], [-6.64, -10.76, 40.76], [-8.01, -8.27, 39.9], [-6.66, -10.77, 37.88], [-8.03, -8.27, 37.02], [-5.16, -8.26, 34.99], [-6.55, -10.64, 32.78], [-8.01, -8.25, 32.8], [-2.51, -3.27, 53.65], [-3.88, -0.78, 53.18], [-1.1, -0.77, 50.91], [-2.48, -3.27, 48.78], [-3.85, -0.77, 47.93], [-2.5, -3.27, 45.9], [-3.87, -0.77, 45.05], [-1.09, -0.78, 42.9], [-2.48, -3.27, 40.76], [-3.85, -0.77, 39.9], [-2.5, -3.27, 37.88], [-3.87, -0.77, 37.02], [-1.14, -0.73, 34.83], [-2.46, -3.43, 32.66], [-4.38, -1.95, 31.39]], "relaxed_positions_A": [[-8.32, -6.25, 6.83], [-6.25, -8.33, 7.18], [-6.24, -8.33, 9.16], [-8.32, -8.33, 9.89], [-6.24, -6.25, 9.89], [-8.33, -6.24, 10.61], [-8.33, -6.24, 12.6], [-6.24, -8.33, 12.79], [-8.33, -6.24, 15.33], [-6.24, -8.33, 15.51], [-6.24, -8.33, 17.5], [-8.33, -8.33, 18.24], [-6.24, -6.24, 18.24], [-8.33, -6.24, 18.97], [-8.33, -6.24, 20.96], [-6.24, -8.33, 21.15], [-8.33, -6.24, 23.69], [-6.24, -8.33, 23.87], [-6.21, -8.32, 25.86], [-8.32, -8.33, 26.44], [-6.2, -6.23, 26.57], [-8.31, -6.26, 27.2], [-8.31, -6.31, 29.13], [-6.3, -8.32, 29.73], [-8.32, -2.08, 6.83], [-6.25, -4.17, 7.18], [-6.24, -4.16, 9.16], [-8.32, -4.17, 9.89], [-6.24, -2.08, 9.89], [-8.33, -2.08, 10.61], [-8.33, -2.08, 12.6], [-6.24, -4.16, 12.79], [-8.33, -2.08, 15.33], [-6.24, -4.16, 15.51], [-6.24, -4.16, 17.5], [-8.33, -4.16, 18.24], [-6.24, -2.08, 18.24], [-8.33, -2.08, 18.97], [-8.33, -2.08, 20.96], [-6.24, -4.16, 21.15], [-8.33, -2.08, 23.69], [-6.24, -4.16, 23.87], [-6.23, -4.15, 25.87], [-8.32, -4.14, 26.55], [-6.24, -2.07, 26.63], [-8.33, -2.1, 27.38], [-8.36, -2.26, 29.37], [-6.4, -4.4, 29.61], [-4.16, -6.25, 6.83], [-10.41, -8.33, 7.18], [-10.41, -8.33, 9.16], [-4.16, -8.33, 9.89], [-10.41, -6.25, 9.89], [-4.16, -6.24, 10.61], [-4.16, -6.24, 12.6], [-10.41, -8.33, 12.79], [-4.16, -6.24, 15.33], [-10.41, -8.33, 15.51], [-10.41, -8.33, 17.5], [-4.16, -8.33, 18.24], [-10.41, -6.24, 18.24], [-4.16, -6.24, 18.97], [-4.16, -6.24, 20.96], [-10.41, -8.33, 21.15], [-4.16, -6.24, 23.69], [-10.41, -8.33, 23.87], [-10.43, -8.33, 25.85], [-4.16, -8.33, 26.68], [-2.12, -6.24, 26.58], [-4.16, -6.25, 27.4], [-4.12, -6.21, 29.43], [-10.22, -8.32, 29.47], [-4.16, -2.08, 6.83], [-2.09, -4.17, 7.18], [-2.08, -4.16, 9.16], [-4.16, -4.17, 9.89], [-2.08, -2.08, 9.89], [-4.16, -2.08, 10.61], [-4.16, -2.08, 12.6], [-2.08, -4.16, 12.79], [-4.16, -2.08, 15.33], [-2.08, -4.16, 15.51], [-2.08, -4.16, 17.5], [-4.16, -4.16, 18.24], [-2.08, -2.08, 18.24], [-4.16, -2.08, 18.97], [-4.16, -2.08, 20.96], [-2.08, -4.16, 21.15], [-4.16, -2.08, 23.69], [-2.08, -4.16, 23.87], [-2.09, -4.16, 25.86], [-4.16, -4.15, 26.67], [-2.08, -2.09, 26.63], [-4.17, -2.06, 27.38], [-4.22, -1.9, 29.37], [-2.04, -4.26, 29.4], [-8.32, -10.41, 6.83], [-2.09, -0.01, 7.18], [-2.08, -0.0, 9.16], [-4.16, -0.0, 9.89], [-6.24, -10.41, 9.89], [-8.33, -10.41, 10.61], [-8.33, -10.41, 12.6], [-2.08, 0.0, 12.79], [-8.33, -10.41, 15.33], [-2.08, 0.0, 15.51], [-2.08, 0.0, 17.5], [-4.16, 0.0, 18.24], [-6.24, -10.41, 18.24], [-8.33, -10.41, 18.97], [-8.33, -10.41, 20.96], [-2.08, 0.0, 21.15], [-8.33, -10.41, 23.69], [-2.08, 0.0, 23.87], [-2.06, -0.01, 25.87], [-4.16, -0.02, 26.54], [-6.2, -10.42, 26.56], [-8.3, -10.39, 27.21], [-8.3, -10.35, 29.13], [-6.4, -12.24, 29.69], [-4.16, -10.41, 6.83], [-6.25, -0.01, 7.18], [-6.24, -0.0, 9.16], [-8.32, -0.0, 9.89], [-10.41, -10.41, 9.89], [-4.16, -10.41, 10.61], [-4.16, -10.41, 12.6], [-6.24, 0.0, 12.79], [-4.16, -10.41, 15.33], [-6.24, 0.0, 15.51], [-6.24, 0.0, 17.5], [0.0, 0.0, 18.24], [-10.41, -10.41, 18.24], [-4.16, -10.41, 18.97], [-4.16, -10.41, 20.96], [-6.24, 0.0, 21.15], [-4.16, -10.41, 23.69], [-6.24, 0.0, 23.87], [-6.26, -0.0, 25.86], [-8.32, -0.01, 26.68], [-10.45, -10.41, 26.59], [-4.17, -10.4, 27.4], [-4.12, -10.43, 29.43], [-10.37, -12.39, 29.38], [-6.71, -5.77, 53.67], [-8.07, -3.28, 53.2], [-5.3, -3.27, 50.93], [-6.67, -5.77, 48.8], [-8.04, -3.27, 47.95], [-6.69, -5.77, 45.92], [-8.06, -3.27, 45.07], [-5.28, -3.27, 42.92], [-6.67, -5.77, 40.78], [-8.04, -3.27, 39.92], [-6.69, -5.77, 37.89], [-8.06, -3.27, 37.04], [-5.32, -3.32, 34.86], [-6.59, -5.85, 32.76], [-8.5, -2.25, 31.4], [-10.87, -8.27, 53.67], [-3.91, -5.78, 53.2], [-9.46, -5.77, 50.93], [-10.83, -8.27, 48.8], [-3.88, -5.77, 47.95], [-10.85, -8.27, 45.92], [-3.9, -5.77, 45.07], [-9.45, -5.77, 42.92], [-10.83, -8.27, 40.78], [-3.88, -5.77, 39.92], [-10.85, -8.27, 37.89], [-3.9, -5.77, 37.04], [-9.43, -5.7, 34.91], [-10.81, -8.28, 32.81], [-3.99, -6.13, 31.58], [-6.71, -0.78, 53.67], [-3.91, -10.77, 53.2], [-9.46, -10.77, 50.93], [-6.67, -0.78, 48.8], [-3.88, -10.77, 47.95], [-6.69, -0.78, 45.92], [-3.9, -10.77, 45.07], [-9.45, -10.77, 42.92], [-6.67, -0.78, 40.78], [-3.88, -10.77, 39.92], [-6.69, -0.78, 37.89], [-3.9, -10.77, 37.04], [-9.43, -10.84, 34.9], [-6.66, -0.64, 32.67], [-3.97, -10.47, 31.58], [-6.71, -10.77, 53.67], [-8.07, -8.27, 53.2], [-5.3, -8.27, 50.93], [-6.67, -10.77, 48.8], [-8.04, -8.27, 47.95], [-6.69, -10.77, 45.92], [-8.06, -8.27, 45.07], [-5.28, -8.27, 42.92], [-6.67, -10.77, 40.78], [-8.04, -8.27, 39.92], [-6.69, -10.77, 37.89], [-8.06, -8.27, 37.04], [-5.18, -8.26, 34.98], [-6.58, -10.65, 32.77], [-8.03, -8.25, 32.72], [-2.54, -3.28, 53.67], [-3.91, -0.78, 53.2], [-1.13, -0.78, 50.93], [-2.51, -3.27, 48.8], [-3.88, -0.78, 47.95], [-2.53, -3.27, 45.92], [-3.9, -0.78, 45.07], [-1.12, -0.78, 42.92], [-2.51, -3.27, 40.78], [-3.88, -0.78, 39.92], [-2.53, -3.27, 37.89], [-3.9, -0.78, 37.04], [-1.17, -0.73, 34.85], [-2.49, -3.42, 32.69], [-4.39, -1.93, 31.39]], "largest_force_eV_per_A": 0.057}, "notes_on_the_results": {"warnings": ["The joined cell has rearranged, moving an atom of Mg in BaMg₂Sb₂ by 1.4 Å, and another search could end elsewhere."]}, "run_times": ["structure search with the learned potential PET-MAD and D3 (219 atoms): 308 s on 16 vCPUs (Intel Xeon).", "r²SCAN+rVV10 potentials and edges of a bulk crystal in our DFT code, 2 runs (5 to 8 atoms): 4 to 6 s each on 16 vCPUs (AMD EPYC).", "HSE06 band edges of a bulk crystal in our DFT code, 2 runs (5 to 8 atoms): 8 to 23 s each on 16 vCPUs (AMD EPYC).", "r²SCAN+rVV10 relaxation of a slab in our DFT code, 3 runs (75 to 219 atoms): 75 to 1,079 s each on 16 vCPUs (AMD EPYC, Intel Xeon).", "r²SCAN+rVV10 single point of a slab in our DFT code, 3 runs (75 to 219 atoms): 76 to 613 s each on 16 vCPUs (AMD EPYC)."]}